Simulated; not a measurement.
{"title": "Diffusion of Os through ordered Ti₂CN, as an interstitial", "series": ["Guests in ordered Ti₂CN, between the sites", "Os in conducting nitrides, between the sites"], "method": "Plane-wave PAW DFT in our DFT code, in a neutral periodic cell of the ideal crystal, of fixed size, at 0 K, with no zero-point energy or spin–orbit coupling. The learned potential PET-OMat-S 1.0 proposed starting structures, and gives none of the values. r²SCAN relaxed them with quicker settings: a 2×2×2 k-mesh, a smearing of 0.2 eV, coarser grids, larger cores for a host's late metals, and plane waves that fade out around 390 eV. r²SCAN's energies are single points at those structures, on a 6×6×6 mesh (interpolated from a coarser one) with that cutoff at 570 eV and a search for lower electronic and magnetic states, and are extrapolated from a smearing of 0.1 eV to none. PBEsol, RPBE and optB86b-vdW gave single points on the coarse mesh, with spin only where r²SCAN has moments and with those structures stretched to each one's own lattice, and take r²SCAN's correction for the mesh.", "search": "The potential found 17 forms and tried 60 paths between them. r²SCAN then made 21 relaxations, screened the saddles that could matter by single points, and made 10 climbing-image elastic bands, from bent starts. No saddle's vibrations were calculated. The search lets the guest push out a host atom that stays near, but adds no other defect to the ideal crystal. This is diffusion through the perfect lattice, while in a real film grain boundaries are often much faster.", "definitions": "The migration barrier is the highest saddle of the lowest path found on which the guest can travel without end, over the defect's lowest form. The highest saddle over the guest's own element is the solution energy plus the barrier. The guest comes from hexagonal close-packed Os. The host's formation energy takes its carbon from diamond. A relaxation volume is by how much the defect would swell the crystal at a fixed shape (which the bulk modulus also assumes), and directions are on the conventional cell's three axes.", "known_errors": "Interstitials' barriers in compounds haven't been checked against measurements. In tests, a final mesh 1.6 times as dense moved 9 barriers by 0.01 eV on average (0.4% of their size, and 0.03 eV at most), and 21 vacancies' formation energies by 0.03 eV on average (1.4% of their size, and 0.13 eV at most). Cells of twice the size moved 14 barriers by 0.09 eV on average (3.0% of their size, and 0.39 eV at most), and 12 vacancies' formation energies by 0.07 eV on average (2.3% of their size, and 0.29 eV at most). VASP in our DFT code's place moved 7 barriers by 0.01 eV on average (0.3% of their size, and 0.02 eV at most), and 4 vacancies' formation energies by 0.01 eV on average (0.3% of their size, and 0.02 eV at most). The search can miss a lower path or form. Of 53 routes that a test searched again, twice as hard and with other potentials, 4 ended with a saddle or a resting form over 0.1 eV lower, and 2 with one that much higher, by up to 23% of the barrier. ", "host": {"name": "ordered Ti₂CN", "structure": "rock salt with C and N in the γ-LiFeO₂ order, as a model of the random alloy", "space_group": "I4_1/amd (141)", "r²SCAN lattice constants, Å": [4.272, 4.272, 8.582], "r²SCAN bulk modulus, GPa": 280, "supercell": "128 sites, at least 12.08 Å from their images", "formation energy, eV per atom": {"r²SCAN": -1.54, "PBEsol": -1.47, "RPBE": -1.24, "optB86b-vdW": -1.49}, "r²SCAN mean Bader charges, e": {"Ti": 1.83, "C": -1.9, "N": -1.76}}, "values": {"migration barrier, eV": {"r²SCAN": 0.96, "PBEsol": 1.03, "RPBE": 0.91, "optB86b-vdW": 0.95}, "solution energy, eV": {"r²SCAN": 10.08, "PBEsol": 10.06, "RPBE": 9.42, "optB86b-vdW": 9.93}, "highest saddle over the guest's own element, eV": {"r²SCAN": 11.04, "PBEsol": 11.09, "RPBE": 10.33, "optB86b-vdW": 10.88}, "directions": "That barrier is for travel along [1 0 0] or any equivalent.", "migration barrier in all three dimensions, eV": {"r²SCAN": 1.32, "PBEsol": 1.29, "RPBE": 1.29, "optB86b-vdW": 1.23}, "agreement": "r²SCAN, PBEsol, RPBE and optB86b-vdW put the migration barrier from 0.91 to 1.03 eV, a spread of 12% of r²SCAN's value."}, "rates": {"about": "Each is log₁₀ of a rate in s⁻¹, as ν exp(−E/kT) with that functional's energy. ν is 4 THz, the frequency in a sine-shaped well of the limiting hop's r²SCAN height, length and mass. That leaves out the entropy and the number of equivalent hops, which can add two or more decades, and an error of 0.1 eV is 0.75 decades at 400 °C.", "one interstitial's passages over the highest saddle": {"100 °C": {"r²SCAN": -0.4, "PBEsol": -1.4, "RPBE": 0.3, "optB86b-vdW": -0.2}, "400 °C": {"r²SCAN": 5.4, "PBEsol": 4.9, "RPBE": 5.8, "optB86b-vdW": 5.5}, "800 °C": {"r²SCAN": 8.1, "PBEsol": 7.7, "RPBE": 8.3, "optB86b-vdW": 8.2}}}, "the lowest form, in r²SCAN": {"form": "The guest lies off the sites, 1.05 Å from the nearest. Empty or shared site: Ti (1.0 Å from the guest). An atom of Ti (2.1 Å from the guest) lies off the sites, 1.89 Å from an atom of N.", "guest's nearest atoms' distances, Å": {"N": [1.92], "C": [1.92, 1.96], "Ti": [2.1, 2.43, 2.48]}, "guest's Bader charge, e": 0.16, "guest's Bader volume, Å³": 13.9, "guest's moment, μB": 0.0, "relaxation volume, Å³": 26.3, "atoms around the guest (x y z from it, Å)": "N 0.54 -1.71 0.67; C 0.50 0.68 -1.73; C -1.74 0.67 0.61; Ti 0.96 1.35 1.29; Ti 0.59 -1.61 -1.72; Ti -1.79 -1.57 0.70; Ti -1.73 0.75 -1.65; N -1.66 -1.51 -1.58; C 2.78 0.74 0.70; Ti 2.64 -1.44 0.67; Ti 2.64 0.69 -1.46; N 0.53 0.71 3.01; N 0.54 3.07 0.64; Ti 0.51 -1.45 2.81; Ti 0.51 2.82 -1.53; Ti -1.65 0.68 2.77; Ti -1.63 2.84 0.66; N 2.65 -1.47 -1.53"}, "the highest saddle, in r²SCAN": {"on a hop in which": "the guest moves 1.2 Å", "guest's nearest atoms' distances, Å": {"N": [1.84, 2.08], "C": [2.11, 2.2], "Ti": [2.19, 2.26, 2.33]}, "guest's Bader charge, e": 0.3, "guest's Bader volume, Å³": 13.2, "guest's moment, μB": 0.0, "relaxation volume, Å³": 27.2, "atoms around the guest (x y z from it, Å)": "N 1.04 0.86 -1.25; N -1.49 0.60 1.33; C 0.73 -1.49 1.29; Ti 1.10 0.80 1.72; C -1.38 -1.49 -0.87; Ti -1.82 0.77 -1.11; Ti 0.90 -1.86 -1.08; Ti -1.49 -1.65 1.35; Ti 0.74 2.79 -0.84; Ti 2.96 0.62 -0.93; C 0.78 2.78 1.32; C -1.42 2.78 -0.90; Ti 0.75 0.63 -3.14; Ti -1.39 2.72 1.25; N 2.99 0.64 1.32; C 2.92 -1.54 -0.90; C -1.42 0.63 -3.08"}, "path": {"about": "Energies here are r²SCAN's with the quicker settings, over form A, which is the lowest with the final ones. These hops can be repeated without end, and each round advances the guest by 2.14 Å along [1 0 0] on average.", "forms": {"A": {"energy, eV": 0.0, "form": "The guest lies off the sites, 1.05 Å from the nearest. Empty or shared site: Ti (1.0 Å from the guest). An atom of Ti (2.1 Å from the guest) lies off the sites, 1.89 Å from an atom of N."}, "B": {"energy, eV": 0.69, "form": "The guest lies off the sites, 1.3 Å from the nearest. Empty or shared site: Ti (1.3 Å from the guest). An atom of Ti (2.1 Å from the guest) lies off the sites, 1.88 Å from an atom of N."}}, "hops": [{"from": "A", "to": "A", "in which": "the guest moves 1.03 Å and an atom of Ti moves 0.9 Å", "top, eV": 0.08}, {"from": "A", "to": "B", "in which": "the guest moves 1.2 Å", "top, eV": 0.92}, {"from": "B", "to": "B", "in which": "the guest moves 0.65 Å", "top, eV": 0.9}, {"from": "B", "to": "A", "in which": "the guest moves 1.2 Å", "top, eV": 0.92}]}, "run_times": ["r²SCAN relaxation of the perfect supercell, in our DFT code (128 atoms): 63 s on 16 vCPUs (AMD EPYC).", "r²SCAN single points at the full cutoff, on the fine mesh with a search for lower electronic states, and on the coarse mesh, in our DFT code, 6 runs (128 to 129 atoms): 40 to 52 s each on one H100.", "single points in PBEsol, RPBE, optB86b-vdW, in our DFT code, 2 runs (128 to 129 atoms): 10 to 30 s each on one H100.", "relaxations of a reference crystal or molecule in each functional, in our DFT code, 10 runs (2 to 8 atoms): 7 to 167 s each on 8 vCPUs (AMD EPYC).", "a search for forms and paths with the learned potential PET-OMat-S 1.0, which only proposes structures (129 atoms): 869 s on 8 vCPUs (Intel Xeon).", "a stretch of the search for the lowest path, which is many r²SCAN relaxations and elastic bands, in our DFT code (129 atoms): 281 s on one H100."]}